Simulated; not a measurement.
{"formula": "Ag3TaSe2S2", "space_group": "Cmm2", "property": "Bader charges", "method": {"name": "r²SCAN+rVV10, with Bader's analysis of the density", "program": "our DFT code", "known_error": "In our tests on over 100 crystals, our DFT code's and VASP's mean charges of an element differed by 0.01 e in the median, and by about 0.3 e at most, in perchlorates, where our DFT code's match a calculation with all the electrons."}, "notes": ["A Bader charge is not an oxidation state: in a salt it's usually smaller, and in an alloy it also counts how the atoms share the space.", "Our own script averages the atoms' charges, and gives any maximum of the density on a bond between two like atoms of a non-metal or metalloid to those atoms.", "The values leave out spin–orbit coupling.", "The remaining notes are on the crystal's structure and ground state.", "r²SCAN+rVV10 puts Cu's and Ag's filled d levels too high, so such a compound's gap is typically 0.6 to 1.1 eV too narrow, and can close."], "values": {"mean_charges_e": {"Ag": 0.33, "Ta": 1.84, "Se": -0.64, "S": -0.78}, "mean_basin_volumes_Å3": {"Ag": 23.1, "Ta": 14.4, "Se": 35.4, "S": 30.1}}, "structure": {"cell": {"a": 8.367, "b": 8.825, "c": 6.077}, "sites": [["Ag", "2a", 0, 0, 0], ["Ag", "4c", 0.25, 0.25, 0.4994], ["Ta", "2a", 0, 0, 0.5006], ["Se", "4d", 0.2437, 0, 0.7333], ["S", "4e", 0, 0.2138, 0.2773]], "relaxed_in": "r²SCAN+rVV10", "starting_structure": "a guess, made by putting other elements into another crystal's structure, and relaxing or resizing it with learned potentials"}, "ground_state": {"method": "r²SCAN+rVV10", "program": "our DFT code", "energy_above_hull_meV_per_atom": 53, "magnetic_order": "none"}, "notes_on_the_results": {"notes": ["The basins leave out 4% of the cell, where the density is under 0.001 electrons per bohr³."]}, "run_times": {"this_property": ["Our DFT code, r²SCAN+rVV10 single point with Bader charges (8 atoms, 180 k-points): 28 s on 4 vCPUs (AMD EPYC)."]}}